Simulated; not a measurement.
{"property": "segregation of a dopant, solute or vacancy to a planar fault", "host": "Mo", "host_structure": "bcc", "fault": "top of the slip by 1/2[1 -1 1] on (1 1 0)", "guest": "Sc on a site of Mo", "series": ["Guests on sites of Mo at the top of the slip by 1/2[1 -1 1] on (1 1 0) in bcc Mo"], "definition": "A segregation energy is that of the cell with the guest at a site, less that with it at the reference, 10.1 Å from the fault's middle. A negative one means that the fault binds the guest. The crystal has slipped by 0.50 of the vector, where its energy is highest, so a negative one lowers the barrier to slip.", "method": "r²SCAN in our DFT code, with plane waves and PAW, in a fixed periodic cell of 120 sites, in which the faults lie 22 Å apart and the guest 8.9 Å from its images. The learned potential PET-MAD, which knows no charge, relaxed 15 starts, with the guest or its neighbours pushed off each site. r²SCAN relaxed every atom, from each ideal site, keeping each start's symmetry, with each atomic plane's centre held sideways. The plane waves faded out smoothly about a cutoff of 450 eV, with Gaussian smearing of 0.2 eV, and energies are taken to zero width. It was relaxed on 4×3×1 k-points, and its energy is on 7×6×2 (generalised). Our DFT code's search for lower electronic states ran on each final structure, on the coarser mesh, and included magnetic ones. PBEsol and RPBE repeated the main sites as single points on r²SCAN's structures, at 300 and 300 eV. The structures were scaled by 0.993 for PBEsol and 1.008 for RPBE, which brings the pure host to that functional's own volume. As one of a random few per cent, r²SCAN's single points were repeated in VASP 6.6.1, at 520 eV and from our DFT code's moments, on the coarser mesh and with our DFT code's change to the finer one added. There is no spin–orbit coupling, and no vibration or temperature. Neighbours are listed out to 3.33 Å, or to 1.22 times the nearest one's distance if that is more.", "known_errors": "These segregation energies haven't been checked against measurements. Wider or longer cells, or denser k-meshes, moved the energies of ten substitutional solutes in nonmagnetic elemental metals by 0.005 eV (5%) on average, and at most by 0.02. Larger cells weren't tried in compounds. A search with three times the starts and no symmetry changed one of 13 cases drawn at random, none of them an interstitial, by over 0.01 eV. That was Ni in TiN, by 0.06, which can leave its site in several directions. A metal's expansion is an estimate, corrected by the finer mesh's stress and a guessed stiffness, and can differ by 0.05 Å from its relaxed structure's.", "segregation_energy_on_the_site_nearest_the_fault's_middle_eV": {"r2SCAN": -0.255, "PBEsol": -0.178, "RPBE": -0.203, "r2SCAN in VASP": -0.254}, "agreement": "The methods agree on the sign. They span 0.077, or 35% of their mean size.", "sites": [{"height_ang": -1.21, "segregation_energy_eV": {"r2SCAN": -0.255, "PBEsol": -0.178, "RPBE": -0.203, "r2SCAN in VASP": -0.254}, "r2SCAN": {"without_the_guest": {"neighbours_ang": "2 Mo at 2.723, 4 Mo at 2.729, 2 Mo at 2.787, 2 Mo at 3.145, 2 Mo at 3.151", "bader_charge_e": -0.01}, "neighbours_ang": "2 Mo at 2.789, 2 Mo at 2.798, 2 Mo at 2.814, 2 Mo at 2.852, 2 Mo at 3.167, 2 Mo at 3.184", "move_off_the_site_ang": 0.07, "bader_charge_e": 1.37, "segregation_on_the_coarser_mesh_eV": -0.264}}, {"height_ang": -3.44, "segregation_energy_eV": {"r2SCAN": 0.101, "PBEsol": 0.124, "RPBE": 0.113, "r2SCAN in VASP": 0.101}, "r2SCAN": {"without_the_guest": {"neighbours_ang": "4 Mo at 2.723, 4 Mo at 2.729, 4 Mo at 3.146, 2 Mo at 3.151", "bader_charge_e": 0.0}, "neighbours_ang": "4 Mo at 2.778, 2 Mo at 2.784, 2 Mo at 2.792, 2 Mo at 3.138, 2 Mo at 3.151, 2 Mo at 3.157", "move_off_the_site_ang": 0.01, "bader_charge_e": 1.36, "segregation_on_the_coarser_mesh_eV": 0.085}}, {"height_ang": -5.66, "segregation_energy_eV": {"r2SCAN": 0.016}, "r2SCAN": {"without_the_guest": {"neighbours_ang": "2 Mo at 2.723, 6 Mo at 2.729, 2 Mo at 3.146, 4 Mo at 3.152", "bader_charge_e": 0.0}, "neighbours_ang": "4 Mo at 2.776, 2 Mo at 2.781, 2 Mo at 2.786, 2 Mo at 3.144, 4 Mo at 3.155", "move_off_the_site_ang": 0.01, "bader_charge_e": 1.36, "segregation_on_the_coarser_mesh_eV": 0.008}}, {"height_ang": -7.89, "segregation_energy_eV": {"r2SCAN": -0.005}, "r2SCAN": {"without_the_guest": {"neighbours_ang": "8 Mo at 2.729, 6 Mo at 3.151", "bader_charge_e": 0.0}, "neighbours_ang": "7 Mo at 2.779, 1 Mo at 2.783, 4 Mo at 3.151, 2 Mo at 3.157", "move_off_the_site_ang": 0.0, "bader_charge_e": 1.36, "segregation_on_the_coarser_mesh_eV": -0.009}}, {"height_ang": -10.11, "role": "the reference", "stands_at_eV": 0.0, "r2SCAN": {"without_the_guest": {"neighbours_ang": "8 Mo at 2.729, 6 Mo at 3.151", "bader_charge_e": 0.0}, "neighbours_ang": "7 Mo at 2.780, 1 Mo at 2.783, 4 Mo at 3.151, 2 Mo at 3.157", "move_off_the_site_ang": 0.0, "bader_charge_e": 1.36}}], "change_in_the_fault's_energy_for_each_percent_of_those_sites_mJ_per_m2": {"about": "It's an estimate for dilute guests spread at random, with no segregation. One part sums the energies on the 6 atomic planes of Mo nearest the fault, and is uncertain by about 0.7, from the reference alone. The other is from the fault's own stress, as each per cent changes the lattice by +0.062%, taken as alike along all axes.", "r2SCAN": -4.9, "its_parts": {"from_the_sites": -6.3, "from_the_lattice": 1.4}}, "relaxation_volume_at_the_reference_from_the_cell's_pressure_r2SCAN_ang3": 3.0, "clean_fault_r2SCAN": {"energy_mJ_per_m2": 1555, "expansion_along_the_normal_ang": 0.18, "volume_for_each_site_ang3": 15.77}, "perfect_crystal_r2SCAN": {"space_group": "Im-3m (229)", "unstrained_cell_to_which_the_indices_refer": {"a_ang": 3.151, "b_ang": 3.151, "c_ang": 3.151, "alpha": 90.0, "beta": 90.0, "gamma": 90.0}, "bulk_modulus_at_fixed_shape_and_sites_GPa": 272}, "structures_r2SCAN": {"about": "The atoms are those nearest the guest, in Å from it, with z along the fault's normal.", "cell_ang": [[7.277, -5.145, 0.0], [1.819, 10.291, 0.0], [0.455, -1.286, 22.457]], "at_a_height_of_-1.21_ang": ["Sc 0.000 0.000 0.000", "Mo 2.787 0.010 -0.039", "Mo -2.791 -0.008 -0.037", "Mo 1.394 -0.003 2.425", "Mo -1.400 0.009 2.425", "Mo 0.911 1.310 -2.317", "Mo -0.915 -1.309 -2.317", "Mo 0.948 -2.686 -0.083", "Mo -0.953 2.688 -0.081", "Mo 1.811 2.595 -0.075", "Mo -1.817 -2.595 -0.075", "Mo 1.810 -1.276 -2.286", "Mo -1.815 1.279 -2.283", "Mo -0.473 -2.554 2.353", "Mo 0.467 2.557 2.353", "Mo 2.268 -2.548 2.351", "Mo -2.274 2.550 2.351", "Mo 3.635 -2.570 -0.089", "Mo 3.633 1.291 -2.302", "Mo -3.638 -1.289 -2.302", "Mo 0.009 -3.867 -2.300", "Mo -0.013 3.868 -2.301", "Mo -0.003 0.001 -4.521", "Mo 3.187 2.565 2.353", "Mo -3.191 -2.566 2.355", "Mo 4.118 0.001 2.383", "Mo 0.456 -1.292 4.601", "Mo -0.461 1.293 4.600"], "at_the_reference": ["Sc 0.000 0.000 0.000", "Mo 2.778 -0.005 0.002", "Mo -0.931 2.618 0.003", "Mo 0.929 -2.618 0.002", "Mo -2.779 0.003 0.002", "Mo 0.926 1.310 -2.270", "Mo 0.927 1.310 2.272", "Mo -0.928 -1.312 -2.270", "Mo -0.928 -1.311 2.272", "Mo -1.817 1.285 -2.230", "Mo 1.817 -1.285 -2.231", "Mo -1.817 1.285 2.233", "Mo 1.816 -1.285 2.232", "Mo 1.823 2.578 0.002", "Mo -1.822 -2.579 0.002", "Mo 3.638 -2.573 0.002", "Mo -0.004 3.865 -2.229", "Mo 3.645 1.285 -2.230", "Mo -3.646 -1.286 -2.230", "Mo 0.004 -3.866 -2.230", "Mo 3.645 1.284 2.233", "Mo -0.005 3.866 2.233", "Mo -3.646 -1.285 2.233", "Mo 0.000 -0.001 -4.465", "Mo 0.004 -3.867 2.233", "Mo -0.001 0.000 4.470"]}, "run_times": ["r²SCAN relaxation of the perfect crystal, in our DFT code (1 atoms): 13 s on 8 vCPUs (AMD EPYC).", "r²SCAN single points of the perfect crystal, in our DFT code (10 atoms): 82 s on 8 vCPUs (AMD EPYC).", "r²SCAN relaxations and single points along a slip, in our DFT code (10 atoms): 1,217 s on 16 vCPUs (AMD EPYC).", "a search of a guest's sites and forms on the learned potential PET-MAD (120 atoms): 43 s on 16 vCPUs (AMD EPYC).", "r²SCAN runs of the wide cell without a guest, in our DFT code, 2 runs (120 atoms): 384 to 1,211 s each on 16 vCPUs (AMD EPYC, Intel Xeon).", "r²SCAN relaxation and single point of a guest at one site, in our DFT code, 5 runs (120 atoms): 2,463 to 3,092 s each on 16 vCPUs (AMD EPYC, Intel Xeon).", "PBEsol search for the perfect crystal's volume, in our DFT code (1 atoms): 5 s on 8 vCPUs (AMD EPYC).", "PBEsol single points on r²SCAN's structures, in our DFT code, 3 runs (120 atoms): 701 to 1,076 s each on 16 vCPUs (AMD EPYC, Intel Xeon).", "RPBE search for the perfect crystal's volume, in our DFT code (1 atoms): 6 s on 8 vCPUs (AMD EPYC).", "RPBE single points on r²SCAN's structures, in our DFT code, 3 runs (120 atoms): 742 to 765 s each on 16 vCPUs (AMD EPYC)."]}